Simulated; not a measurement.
{"series": "Adsorption of water and the alcohols, ROH, on AlN(10-10), with one F on each top Al and one H on each top N", "what_changes": "the group R", "about": "These values are gathered from the members' own records, and the series may have further members that aren't given here. A pair of members is compared in the methods that have both. The methods disagree on it if two put it in opposite orders, each by more than any stated margin, and it's otherwise too close to tell if one is within that margin. Signs are counted likewise. A percentage is null where the mean size is within the margin. Agreement between methods doesn't show that they're right.", "quantities": [{"quantity": "adsorption energy, in eV", "methods_and_checks": ["Plane-wave PAW DFT, with one adsorbate in a periodic slab's cell. A learned potential proposed the poses, r²SCAN+rVV10 relaxed the best, and the other functionals took its lowest structure, which they relaxed again on metals and left as it was elsewhere, so another form may be lower in them. Each value is for the lowest structure found in which the adsorbate stays whole, counted from the clean slab and the free adsorbate, and is negative for binding. A member that reacted in every start, or in effect in its lowest structure, is missing. Reactions weren't searched for and no barrier was calculated, so a member with no remark on a lower product may be only metastable too. Members can also differ in their cell, as each one's coverage shows, and unlike surfaces in their slab's thickness and in how fully they're ended."], "members": [{"member": "H2O", "note": "1.1 per nm²; hydrogen-bonded; its class is unchecked against measurements", "r²SCAN+rVV10": -0.69, "rev-vdW-DF2": -0.6, "RPBE-D3": -0.58, "HSE06-D3": -0.63, "ωB97M-V": -0.67}, {"member": "MeOH", "note": "1.1 per nm²; hydrogen-bonded; its class is unchecked against measurements", "r²SCAN+rVV10": -0.79, "rev-vdW-DF2": -0.7, "RPBE-D3": -0.68, "HSE06-D3": -0.74, "ωB97M-V": -0.78}, {"member": "EtOH", "note": "1.1 per nm²; hydrogen-bonded; its class is unchecked against measurements", "r²SCAN+rVV10": -0.86, "rev-vdW-DF2": -0.76, "RPBE-D3": -0.75, "HSE06-D3": -0.82, "ωB97M-V": -0.85}], "agreement": {"margin": 0.05, "all methods": {"on_each_member's_sign": {"agree": 3, "disagree": 0}, "on_each_pair's_order": {"agree": 3, "disagree": 0}}, "rev-vdW-DF2 against r²SCAN+rVV10": {"on_each_member's_sign": {"agree": 3, "disagree": 0}, "on_each_pair's_order": {"agree": 3, "disagree": 0}, "mean_difference": 0.0933, "mean_absolute_difference_as_percent_of_the_mean_size": 12.0, "mean_absolute_difference_in_changes_between_members_as_percent_of_their_mean_size": 5.9}, "RPBE-D3 against r²SCAN+rVV10": {"on_each_member's_sign": {"agree": 3, "disagree": 0}, "on_each_pair's_order": {"agree": 3, "disagree": 0}, "mean_difference": 0.11, "mean_absolute_difference_as_percent_of_the_mean_size": 14.1, "mean_absolute_difference_in_changes_between_members_as_percent_of_their_mean_size": 0.0}, "HSE06-D3 against r²SCAN+rVV10": {"on_each_member's_sign": {"agree": 3, "disagree": 0}, "on_each_pair's_order": {"agree": 3, "disagree": 0}, "mean_difference": 0.05, "mean_absolute_difference_as_percent_of_the_mean_size": 6.4, "mean_absolute_difference_in_changes_between_members_as_percent_of_their_mean_size": 11.8}, "ωB97M-V against r²SCAN+rVV10": {"on_each_member's_sign": {"agree": 3, "disagree": 0}, "on_each_pair's_order": {"agree": 3, "disagree": 0}, "mean_difference": 0.0133, "mean_absolute_difference_as_percent_of_the_mean_size": 1.7, "mean_absolute_difference_in_changes_between_members_as_percent_of_their_mean_size": 5.9}}}]}